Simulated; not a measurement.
{"formula": "BaIr2Si9", "space_group": "C2/c", "property": "Bader charges", "method": {"name": "r²SCAN, with Bader's analysis of the density", "program": "our DFT code", "known_error": "In our tests on over 100 crystals, our DFT code's and VASP's mean charges of an element differed by 0.01 e in the median, and by about 0.3 e at most, in perchlorates, where our DFT code's match a calculation with all the electrons."}, "notes": ["Sites are numbered by element in the order of the structure's list, and are given only where an element's atoms differ by 0.05 e or more.", "A Bader charge is not an oxidation state: in a salt it's usually smaller, and in an alloy it also counts how the atoms share the space.", "Our own script averages the atoms' charges, and gives any maximum of the density on a bond between two like atoms of a non-metal or metalloid to those atoms.", "The values leave out spin–orbit coupling.", "The remaining notes are on the crystal's structure and ground state.", "In an intermetallic compound, boride, carbide or silicide of a transition metal, the gap in r²SCAN can be too wide as well as too narrow."], "values": {"mean_charges_e": {"Ba": 1.32, "Ir": -1.65, "Si": 0.22}, "charges_of_unlike_sites_e": {"Si1": -0.72, "Si2": 0.25, "Si3": 0.4, "Si4": 0.45, "Si5": 0.25}, "mean_basin_volumes_Å3": {"Ba": 24.3, "Ir": 22.4, "Si": 15.5}}, "structure": {"cell": {"a": 6.244, "b": 21.378, "c": 6.245, "beta": 90.34}, "sites": [["Ba", "4e", 0, 0.1867, 0.25], ["Ir", "4e", 0, 0.5691, 0.25], ["Ir", "4e", 0, 0.932, 0.25], ["Si", "4e", 0, 0.7504, 0.25], ["Si", "8f", 0.0012, 0.3397, 0.9768], ["Si", "8f", 0.1278, 0.045, 0.1135], ["Si", "8f", 0.1288, 0.4556, 0.3873], ["Si", "8f", 0.2272, 0.1593, 0.7505]], "relaxed_in": "r²SCAN", "starting_structure": "a guess, made by putting other elements into another crystal's structure, and relaxing or resizing it with learned potentials"}, "ground_state": {"method": "r²SCAN", "program": "our DFT code", "energy_above_hull_meV_per_atom": 0, "magnetic_order": "none"}, "run_times": {"this_property": ["Our DFT code, r²SCAN single point with Bader charges (24 atoms, 96 k-points): 23 s on 16 vCPUs (AMD EPYC)."]}}